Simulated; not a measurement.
{"formula": "Ag4HgSi2S7", "space_group": "Cc", "property": "elastic stiffness", "method": {"name": "r²SCAN, from the stresses under strains of about 1% with the atoms relaxed, at 0 K", "program": "dft", "known_error": "In our tests of r²SCAN on semiconductors and insulators without moments, the bulk modulus was typically 6% from the measured one (167 crystals), and the shear modulus 4%, mostly too high (57)."}, "notes": ["The constants are the independent ones, in Voigt's notation, with x along a and y in the plane of a and b.", "The first three moduli are a polycrystal's, as Hill's means of Reuss's and Voigt's bounds, and they give the sound speeds and the Debye temperature. The hydrostatic bulk modulus is a single crystal's, in the limit of zero pressure. The minimum conductivity is Cahill's estimate of what vibrations alone would carry in the same solid fully disordered, at high temperature, and isn't the crystal's.", "An elastically stable crystal can still have unstable vibrations.", "The values leave out spin–orbit coupling.", "The remaining notes are on the crystal's structure and ground state.", "r²SCAN puts Cu's and Ag's filled d levels too high, so such a compound's gap is typically 0.6 to 1.1 eV too narrow, and can close."], "values": {"bulk_modulus_GPa": 53.3, "shear_modulus_GPa": 14.5, "young_modulus_GPa": 40.0, "poisson_ratio": 0.37, "elastically_stable": true, "elastic_constants_GPa": {"C11": 82.5, "C12": 41.1, "C13": 48.6, "C22": 66.1, "C23": 41.0, "C33": 78.4, "C44": 15.0, "C55": 15.2, "C66": 11.5, "C15": 6.6, "C25": 1.7, "C35": 4.5, "C46": 0.3}, "density_g_per_cm3": 4.96, "hydrostatic_bulk_modulus_GPa": 52.3, "bulk_modulus_bounds_GPa": [52.3, 54.3], "shear_modulus_bounds_GPa": [14.3, 14.8], "universal_anisotropy_index": 0.19, "bulk_over_shear_modulus": 3.66, "young_moduli_along_x_y_z_GPa": [45.8, 39.7, 43.5], "linear_compressibilities_along_x_y_z_per_TPa": [4.94, 8.88, 5.32], "longitudinal_sound_speed_km_per_s": 3.83, "transverse_sound_speed_km_per_s": 1.71, "mean_sound_speed_km_per_s": 1.93, "debye_temperature_K": 206, "minimum_lattice_thermal_conductivity_W_per_m_K": 0.52}, "structure": {"cell": {"a": 17.298, "b": 6.697, "c": 10.551, "beta": 92.41}, "sites": [["Ag", "4a", 0, 0.0954, 0], ["Ag", "4a", 0.0646, 0.2739, 0.3649], ["Ag", "4a", 0.2174, 0.3046, 0.0668], ["Ag", "4a", 0.2758, 0.1708, 0.4532], ["Hg", "4a", 0.4316, 0.1592, 0.1908], ["Si", "4a", 0.1395, 0.1824, 0.7101], ["Si", "4a", 0.3482, 0.3282, 0.7813], ["S", "4a", 0.0545, 0.3259, 0.8217], ["S", "4a", 0.1091, 0.1144, 0.1686], ["S", "4a", 0.1616, 0.3414, 0.5456], ["S", "4a", 0.2436, 0.1739, 0.8443], ["S", "4a", 0.316, 0.3674, 0.2509], ["S", "4a", 0.3888, 0.1913, 0.6142], ["S", "4a", 0.4277, 0.2799, 0.9348]], "relaxed_in": "r²SCAN", "starting_structure": "a guess, made by putting other elements into another crystal's structure, and relaxing or resizing it with learned potentials"}, "ground_state": {"method": "r²SCAN", "program": "dft", "energy_above_hull_meV_per_atom": 3, "magnetic_order": "none"}, "run_times": {"this_property": ["r²SCAN relaxation in a fixed cell for the elastic constants, 9 runs (28 atoms, 36 k-points): from 52 s (4 steps) to 2.3 min (7 steps) on 16 vCPUs (AMD EPYC), summing to 14 min."]}}